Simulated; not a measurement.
{"series": "The size of an interstitial B in crystals with a gap, at the charge +3", "what_changes": "the host", "about": "These values are gathered from the members' own records, and the series may have further members that aren't given here. A pair of members is compared in the methods that have both. The methods disagree on it if two put it in opposite orders, each by more than any stated margin, and it's otherwise too close to tell if one is within that margin. Signs are counted likewise. A percentage is null where the mean size is within the margin. Agreement between methods doesn't show that they're right.", "quantities": [{"quantity": "the relaxation volume with the Fermi level tied to the conduction band's edge, in Å³", "methods_and_checks": ["Plane-wave PAW DFT, from supercells' stresses, with each method on its own lattice. Against measurements, and as a share of their mean size, HSE06 missed the volumes of 12 dopants in Si, Ge, GaAs and diamond by 20% on average, the pressure shifts of 16 levels in Si, Ge, GaAs and InP by 19%, and the traceless dipoles of 6 defects in Si and diamond by 26%, with every clear sign right. Most of those levels' shifts are largely the band's own. No other host was checked, and so no oxide or nitride."], "members": [{"member": "4H-SiC", "HSE06": 2.6, "DD-r²SCAN": 3.0, "r²SCAN": 3.1}, {"member": "monoclinic HfO2", "HSE06": 7.2, "DD-r²SCAN": 8.6, "r²SCAN": 8.2}, {"member": "zinc-blende BN", "HSE06": 9.5, "DD-r²SCAN": 9.7, "r²SCAN": 9.9}, {"member": "α-quartz", "note": "The search had doubts of its own about this state, such as a rearranged host or a poor fit to a point charge. This volume may depend on the supercell. The stress and the energies under pressure disagree on this volume."}]}]}